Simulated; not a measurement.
{"formula": "Ga4SiSe7", "space_group": "Pc", "property": "band gap", "method": {"name": "HSE06, without phonons or spin–orbit coupling, but for the values that name the coupling", "program": "dft", "known_error": "In our tests on 150 semiconductors to which it gave 1 to 4 eV, HSE06 missed the measured gap by 0.3 eV on average, and was up to about 1 eV too narrow in ionic ones."}, "notes": ["Coordinates of k are in the reciprocal axes of the conventional cell."], "caution": "The crystal's structure or ground state is in some doubt; see the notes after the results.", "structure": {"cell": {"a": 7.483, "b": 6.718, "c": 13.011, "beta": 107.84}, "sites": [["Ga", "2a", 0, 0.081, 0], ["Ga", "2a", 0.2588, 0.4217, 0.5072], ["Ga", "2a", 0.3834, 0.2505, 0.2465], ["Ga", "2a", 0.5172, 0.0863, 0.0038], ["Si", "2a", 0.8777, 0.3075, 0.2257], ["Se", "2a", 0.0974, 0.0483, 0.1961], ["Se", "2a", 0.2162, 0.2509, 0.9231], ["Se", "2a", 0.3594, 0.413, 0.6961], ["Se", "2a", 0.5001, 0.2597, 0.4447], ["Se", "2a", 0.6242, 0.0524, 0.1999], ["Se", "2a", 0.7294, 0.2785, 0.9457], ["Se", "2a", 0.9602, 0.2566, 0.4271]], "relaxed_in": "r²SCAN+rVV10", "starting_structure": "a guess, made by putting other elements into another crystal's structure, and relaxing or resizing it with learned potentials"}, "values": {"band_gap_eV": 2.33, "gap_type": "indirect", "valence_top_at": "zone-boundary point k = (0.5, 0, 0)", "conduction_bottom_at": "Γ", "least_direct_gap_eV": 2.37, "least_direct_gap_at": "Γ", "band_gap_with_spin_orbit_eV": 2.32}, "ground_state": {"method": "r²SCAN+rVV10", "program": "dft", "energy_above_hull_meV_per_atom": 89, "band_gap_eV": 1.83, "magnetic_order": "none"}, "notes_on_the_results": {"notes": ["The gap with spin–orbit coupling is HSE06's, less the 0.01 eV that the coupling takes from the gap in r²SCAN on this structure.", "The remaining notes are on the crystal's structure and ground state.", "The crystal's relaxation moved far from the starting structure."]}, "run_times": {"this_property": ["HSE06 single point with band energies (24 atoms, 18 k-points, bands at 6 k-points): 62 s on 32 vCPUs (Intel Xeon).", "r²SCAN single point (24 atoms, 18 k-points): 42 s on 4 vCPUs (Intel Xeon).", "r²SCAN single point (24 atoms, 72 k-points): 28 s on 16 vCPUs (Intel Xeon).", "r²SCAN single point with band energies, 2 runs (24 atoms, 18 k-points): 22 s (bands at 21 k-points) and 93 s (bands at 69 k-points) on 16 vCPUs (Intel Xeon).", "r²SCAN+SOC single point with band energies (24 atoms, 18 k-points, with a search for the band edges over many further k-points): 5.3 min on 16 vCPUs (Intel Xeon).", "Together these used 2.7 vCPU-hours.", "Of these, the runs added for a study of the band edges with spin–orbit coupling (methods run: r²SCAN, r²SCAN+SOC) used 2.1 vCPU-hours.", "A calculation may also rest on runs that weren't added for it."]}}